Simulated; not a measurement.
{"formula": "Zr2TaC3", "space_group": "Pnma", "property": "orbital make-up of the electronic states", "method": {"name": "r²SCAN, with Löwdin's projections of the states", "program": "our DFT code", "known_error": "In our tests on 61 crystals, our DFT code and VASP agreed within 0.05 eV on a centre and 1 point on a share nine times in ten, but another choice of orbitals often changes a share by 10 to 60% of itself, and typically moves a centre by 0.1 eV, or by 0.3 for an early metal's d and 0.7 for a metal's p."}, "notes": ["Our DFT code projects the states on free atoms' orbitals, made orthogonal by Löwdin's method, and our own script averages over energy, so counts and shares are approximate.", "A shell's centre is the mean energy of the middle 80% of its filled states, over all its element's atoms, and its marks are the means around their 10% and 90% points. Its count includes its share of the bonds, so a formally empty shell has one too.", "Energies are from the Fermi level, and states are counted down to −17 eV. A shell may have gaps between its marks, so its centre is a mean and needn't be a level. Weight in a distant band can pull a mark far out, and the centre too.", "Densities of states are of both spins, and are converged to about 5%, except beside narrow peaks and in dips. Those at the Fermi level are averaged over about 0.1 eV, so beside a steep edge they take in its tail.", "The rest of the states lies in shells that aren't named, such as most elements' outer s, or in no orbital, as between the atoms. Most metals' empty p shells aren't projected on, so their neighbours' counts and shares take in part of that weight.", "These states are calculated without spin–orbit coupling, which would split Ta 5d."], "structure": {"cell": {"a": 6.532, "b": 4.621, "c": 9.795}, "sites": [["Zr", "4c", 0.1242, 0.25, 0.2489], ["Zr", "4c", 0.1268, 0.25, 0.9166], ["Ta", "4c", 0.1248, 0.25, 0.5833], ["C", "4c", 0.3666, 0.25, 0.4209], ["C", "4c", 0.3753, 0.25, 0.7499], ["C", "4c", 0.3815, 0.25, 0.0798]], "relaxed_in": "r²SCAN", "starting_structure": "a guess, made by putting other elements into a known structure and scaling its cell"}, "values": {"filled_shells": {"Zr 4d": {"electrons_per_atom": 2.8, "centre_eV": null, "lower_mark_eV": null, "upper_mark_eV": -1.8}, "Ta 5d": {"electrons_per_atom": 3.6, "centre_eV": null, "lower_mark_eV": null, "upper_mark_eV": -1.9}, "C 2p": {"electrons_per_atom": 3.3, "centre_eV": -3.61, "lower_mark_eV": -5.5, "upper_mark_eV": -1.6}}, "states_at_the_fermi_level_per_eV_per_atom": 0.23, "mean_states_per_eV_per_atom_in_ranges_from_the_fermi_level": {"−1.5 to 0 eV": 0.17, "−0.3 to 0 eV": 0.21, "0 to 0.3 eV": 0.24, "0 to 1.5 eV": 0.3}, "shares_at_the_fermi_level_percent": {"C 2p": 36, "Zr 4d": 34, "Ta 5d": 26, "the rest": 4}, "states_at_the_fermi_level_per_eV_per_atom_of_its_element": {"Zr 4d": 0.23, "Ta 5d": 0.36, "C 2p": 0.16}}, "ground_state": {"method": "r²SCAN", "program": "our DFT code", "energy_above_hull_meV_per_atom": 21, "magnetic_order": "none"}, "notes_on_the_results": {"notes": ["Part of Zr 4d lies far down, among the s bands, which pull its lower mark down to −10.3 eV, and can pull its centre too, which comes out at −4.17 eV, so neither is given as a value.", "Part of Ta 5d lies far down, among the s bands, which pull its lower mark down to −9.9 eV, and can pull its centre too, which comes out at −4.32 eV, so neither is given as a value.", "Within 1.5 eV of the Fermi level the density of states, per eV and atom and averaged over about 0.1 eV, is highest (0.40) at the upper end of that range. Within 1.5 eV of the Fermi level it is lowest (0.12) at −1.10 eV.", "The remaining notes are on the crystal's structure and ground state.", "The crystal lies 21 meV per atom above another structure of this formula, one from our own calculations in space group C2/m."]}, "run_times": {"this_property": ["Our DFT code, r²SCAN single point with density of states (24 atoms, 192 k-points, 980-point k-mesh for the density of states): 66 s on 16 vCPUs (AMD EPYC)."]}}